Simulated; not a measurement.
{"title": "Electromigration barriers: the Al vacancy in Pd2Al3", "crystal": {"formula": "Pd2Al3", "structure": "D513", "space group": "P-3m1 (164)", "r²SCAN conventional cell's edges in Å, and its angles": [4.218, 4.218, 5.162, 90.0, 90.0, 119.999]}, "method": "Plane-wave PAW DFT in our DFT code, in a periodic cell of 135 sites, at the perfect crystal's lattice at 0 K, with no spin–orbit coupling or zero-point energy. The learned potential PET-MAD proposed the starting structures, and gives none of the values. Structures and vibrations are r²SCAN's, without spin, with 0.25 eV of Gaussian smearing and k-points about 0.25 Å⁻¹ apart. Energies are single points on an interpolated mesh that is three times as fine, extrapolated from 0.15 eV of smearing to none, each with a search for lower electronic and magnetic states at 0.41 Å⁻¹. PBEsol and RPBE take those structures, scaled to their own volumes of the crystal. The smooth cutoff's middle is 390 eV in r²SCAN and 360 eV in the others. Each energy is corrected to zero pressure, by r²SCAN's stress and bulk modulus.", "lab_check": "This method missed its lab check. The main method differed from the measured values of 12 energies of vacancies' formation and migration by 12% on average; 5 elements' activation energies of self-diffusion by 3% on average; 5 elements' diffusion coefficients at high temperatures by a factor of 6.9 on average (all too low); 7 tracers' activation energies in compounds by 27% on average (5 too high); and 4 tracers' diffusion coefficients in compounds by a factor of 110 on average (all too low). Those are in Al, Co, Cu, Mo, MoSi2, Ni2Si, Ni3Al, NiAl, TiAl and W, and we found no firm value for Ru, Rh or Ir. Only the compounds' tracers were outside our limits. Compounds were taken as exactly stoichiometric, though a slight excess of one element can move their energies by more than these misses.", "our_tests": "In r²SCAN, in five or six crystals of high symmetry, cells of over twice the size moved 24 single defects' formation energies by 2% on average (0.13 eV at most), and 10 vacancies' barriers by 2% (0.08 eV). One of those cells' 9 searches for an interstitial missed its lowest form, by 0.2 eV. Denser k-points moved such energies by under 1% on average, and prefactors by up to threefold. A second search, on another potential, repeated 20 of 20 defects' barriers, and VASP's single points differed on 13 by under 1% on average (0.04 eV at most). A search can still miss a lower form or route. ", "about": "As this defect travels it carries 1 Al atom the other way. A migration barrier is the highest saddle of the lowest route found on which the defect advances without end, over the lowest form that has the same atoms, which needn't lie on that route. How much it carries depends on its number too, so the activation energy adds its formation energy, with atoms taken from or given to the bulk. That is an effective energy at 300 °C, with the chemical potentials that the bulk's single defects set at the exact composition. Rates are from classical harmonic transition-state theory, with the forms in equilibrium with each other, and are poor for barriers under about 0.15 eV. All methods use r²SCAN's vibrations of all the free atoms, in which any mode under 1.0 THz counts as that, but for a saddle's unstable one. Diffusion is that of a walk on the listed hops. A hop with no prefactor of its own takes that of r²SCAN's limiting one, and a form with no vibrations of its own takes the entropy of r²SCAN's lowest. The walk's count of parallel paths can be threefold off. The temperatures stand for a working chip, an accelerated test and the hottest step in making its wiring, at zero pressure. The current's force isn't calculated here. Lengths are in Å, volumes in Å³, charges in e and moments in μB. Directions have three indices. Bader charges are rough, and are left out where the program found their basins unstable.", "search": {"about": "The potential tried hops of near atoms of either element into an empty site, and of two in a chain where one alone fell back. The defect had to stay within about 5 Å across, with at most three further misplaced atoms or empty sites. It sought no saddle over 7 eV. r²SCAN screened the likely hops by single points, and refined the lowest routes by climbing-image elastic bands.", "on the potential": {"forms": 18, "elastic bands": 54}, "in r²SCAN": {"single points": 11, "relaxations": 2, "elastic bands": 2}}, "effective formation energy of its lowest form, eV": {"r²SCAN": 1.98, "PBEsol": 2.09, "RPBE": 1.69, "spread": "0.40 eV, or 21% of their mean size"}, "supercell": [[12.6537, 0.0, 0.0], [-6.3268, 10.9584, 0.0], [0.0, 0.0, 15.4867]], "perfect crystal, in r²SCAN": {"Al": {"mean Bader charge": 1.81, "mean Bader volume": 7.67}, "Pd": {"mean Bader charge": -2.72, "mean Bader volume": 28.27}}, "forms, with energies over each method's lowest": [{"form": 1, "energy, eV": {"r²SCAN": 0.0, "PBEsol": 0.0, "RPBE": 0.0}, "in r²SCAN": {"parts": [{"part": "Al vacancy", "site's multiplicity and symmetry": "1, -3m.", "neighbours": {"Pd": "6 at 2.56", "Al": "6 at 3.00"}, "neighbours in the perfect cell": {"Pd": "6 at 2.57", "Al": "6 at 3.05"}, "neighbours' mean Bader charges": {"Pd": -2.47, "Al": 1.74}}], "structure": {"elements, in order": "Al80Pd54", "positions": [[0.0, 2.4272, 3.3276], [2.0717, 1.1961, 1.8078], [-0.0001, 0.0, 5.1739], [0.0, 2.4339, 8.497], [2.1077, 1.217, 6.9898], [0.0, 0.0, 10.3128], [0.0, 2.3919, 13.679], [2.1021, 1.2137, 12.159], [-2.1005, 3.6381, 0.0001], [-2.1049, 6.0904, 3.3273], [0.0, 4.8387, 1.8174], [-2.1086, 3.6511, 5.1563], [-2.1082, 6.0885, 8.4957], [-0.0001, 4.8677, 6.988], [-2.1076, 3.6516, 10.3305], [-2.107, 6.0891, 13.6538], [0.0, 4.8551, 12.1541], [-4.2263, 7.3203, -0.0001], [-4.2249, 9.7449, 3.3275], [-2.1364, 8.5392, 1.8173], [-4.2193, 7.3069, 5.1562], [-4.2191, 9.7416, 8.4968], [-2.1115, 8.5247, 6.9879], [-4.2183, 7.3075, 10.3304], [-4.255, 9.7625, 13.6787], [-2.1222, 8.5308, 12.1539], [4.201, 0.0, -0.0002], [4.2047, 2.4276, 3.3327], [6.3269, 1.2198, 1.8329], [4.2161, 0.0006, 5.1562], [4.2155, 2.4339, 8.4987], [6.3268, 1.2185, 6.991], [4.2162, -0.0005, 10.3304], [4.1906, 2.4194, 13.6692], [6.3269, 1.2223, 12.1593], [2.1005, 3.6381, 0.0], [2.1049, 6.0903, 3.3273], [4.2199, 4.8692, 1.8329], [2.1085, 3.6511, 5.1563], [2.1082, 6.0884, 8.4957], [4.2186, 4.8701, 6.991], [2.1077, 3.6516, 10.3304], [2.107, 6.0891, 13.6538], [4.2219, 4.8681, 12.1594], [0.0001, 7.3056, 0.0193], [-0.0001, 9.7361, 3.3273], [2.1363, 8.5391, 1.8174], [-0.0001, 7.3056, 5.1585], [0.0, 9.74, 8.4957], [2.1113, 8.5246, 6.988], [0.0, 7.3056, 10.34], [0.0, 9.7387, 13.6538], [2.1222, 8.5309, 12.154], [8.4527, 0.0, 0.0002], [8.4489, 2.4276, 3.3329], [10.5819, 1.1962, 1.8079], [8.4375, 0.0005, 5.1563], [8.4383, 2.4339, 8.4988], [10.5459, 1.217, 6.9899], [8.4376, -0.0005, 10.3305], [8.4633, 2.4194, 13.6694], [10.5517, 1.2136, 12.1592], [6.3269, 3.6528, -0.0193], [6.3268, 6.1034, 3.3326], [8.434, 4.8693, 1.8329], [6.3268, 3.6529, 5.1467], [6.3269, 6.0909, 8.4987], [8.435, 4.8701, 6.991], [6.3269, 3.6529, 10.3282], [6.3269, 6.1196, 13.6692], [8.4318, 4.8681, 12.1594], [4.2264, 7.3203, 0.0], [4.2247, 9.7449, 3.3277], [6.3269, 8.5666, 1.8076], [4.2191, 7.3069, 5.1563], [4.2191, 9.7415, 8.4969], [6.3268, 8.5247, 6.9897], [4.2183, 7.3074, 10.3304], [4.2553, 9.7625, 13.6789], [6.3269, 8.5313, 12.1589], [-0.0001, 2.4261, 0.815], [2.1056, 1.2158, 4.3477], [-0.0001, 2.436, 5.9727], [2.1096, 1.218, 9.5141], [0.0001, 2.4315, 11.1391], [2.1014, 1.2133, 14.6716], [-2.1117, 6.0865, 0.8123], [-0.0001, 4.8697, 4.3464], [-2.1076, 6.0889, 5.9739], [0.0, 4.8703, 9.5094], [-2.1102, 6.0873, 11.1335], [-0.0001, 4.8842, 14.667], [-4.226, 9.7456, 0.8151], [-2.1096, 8.5236, 4.3464], [-4.2173, 9.7405, 5.9724], [-2.1091, 8.5234, 9.5093], [-4.2212, 9.7428, 11.1389], [-2.097, 8.5163, 14.6667], [4.23, 2.4419, 0.8198], [6.3268, 1.2161, 4.3533], [4.2177, 2.4352, 5.9773], [6.3269, 1.2193, 9.5128], [4.2173, 2.4349, 11.1402], [6.327, 1.2144, 14.6743], [2.1119, 6.0863, 0.8123], [4.2166, 4.8712, 4.3533], [2.1074, 6.0889, 5.9739], [4.2194, 4.8696, 9.5128], [2.1103, 6.0873, 11.1335], [4.2152, 4.872, 14.6744], [-0.0002, 9.7442, 0.8122], [2.1095, 8.5236, 4.3464], [-0.0001, 9.7392, 5.9739], [2.1091, 8.5233, 9.5094], [0.0, 9.7424, 11.1335], [2.097, 8.5164, 14.667], [8.4237, 2.4421, 0.82], [10.548, 1.2157, 4.3478], [8.4359, 2.4351, 5.9774], [10.5442, 1.218, 9.5142], [8.4365, 2.4349, 11.1404], [10.5524, 1.213, 14.6717], [6.327, 6.0741, 0.8196], [8.437, 4.8712, 4.3532], [6.3268, 6.0883, 5.9773], [8.4344, 4.8697, 9.5129], [6.3268, 6.0888, 11.1403], [8.4387, 4.872, 14.6745], [4.226, 9.7457, 0.8152], [6.3267, 8.5271, 4.3477], [4.2171, 9.7405, 5.9727], [6.3269, 8.5226, 9.514], [4.2213, 9.7427, 11.1388], [6.3269, 8.5327, 14.6714]]}}}, {"form": 2, "energy, eV": {"r²SCAN": 0.4, "PBEsol": 0.32, "RPBE": 0.38}, "in r²SCAN": {"parts": [{"part": "Al vacancy", "site's multiplicity and symmetry": "2, 3m."}]}}], "hops, with energies likewise": [{"hop": 1, "from form": 2, "to form": 1, "moves": ["Al goes 2.9 Å along about ⟨12-1⟩, from Al's site to Al's site"], "saddle, eV": {"r²SCAN": 1.14, "PBEsol": 1.0, "RPBE": 0.98}, "r²SCAN Vineyard prefactor from form 1, THz": 13.0}, {"hop": 2, "from form": 2, "to form": 2, "moves": ["Al goes 2.61 Å along about ⟨-111⟩, from Al's site to Al's site"], "saddle, eV": {"r²SCAN": 1.18, "PBEsol": 1.01, "RPBE": 1.03}, "r²SCAN Vineyard prefactor from form 1, THz": 20.0}], "directions": {"in the basal plane": {"the hops in one period of r²SCAN's route, each in some orientation and sense": [1, 1], "limiting hop": {"r²SCAN": 1, "PBEsol": 1, "RPBE": 1}, "migration barrier, eV": {"r²SCAN": 1.14, "PBEsol": 1.0, "RPBE": 0.98, "spread": "0.16 eV, or 15% of their mean size"}, "activation energy, with its formation, eV": {"r²SCAN": 3.12, "PBEsol": 3.09, "RPBE": 2.67, "spread": "0.45 eV, or 15% of their mean size"}, "r²SCAN migration volume": 2.0, "rates": {"r²SCAN unstable mode, i THz": 3.7, "r²SCAN Vineyard prefactor from form 1, in the fixed cell, THz": 13.0, "prefactor with thermal expansion, as used, THz": 25.0, "log10 of the passages over one such saddle each way, per second, over the number of defects in the lowest form": {"100 °C": {"r²SCAN": -2.0, "PBEsol": -0.2, "RPBE": 0.2, "spread": 2.2}, "300 °C": {"r²SCAN": 3.4, "PBEsol": 4.6, "RPBE": 4.8, "spread": 1.4}, "400 °C": {"r²SCAN": 4.9, "PBEsol": 5.9, "RPBE": 6.1, "spread": 1.2}}}, "log10 of the defect's own diffusion coefficient at 300 °C, in cm²/s": {"r²SCAN": -11.1, "PBEsol": -9.7, "RPBE": -9.7}, "limiting saddle, in r²SCAN": {"moving atoms": [{"element": "Al", "off the straight line": 0.63, "neighbours": {"Pd": "2 at 2.38, 1 at 2.71", "Al": "2 at 2.88, 2 at 2.96"}, "Bader charge": 1.63, "Bader volume": 10.2}], "structure": {"elements, in order": "Al80Pd54", "positions": [[0.0, -0.0079, 0.0111], [2.1071, 1.2488, 1.8478], [0.0, 0.7711, 3.7555], [0.0, 2.4274, 8.4695], [2.0853, 1.2202, 6.9785], [0.0, 0.0068, 10.3402], [0.0, 2.4234, 13.6767], [2.1061, 1.2244, 12.1563], [-2.0967, 3.6399, 0.0386], [-2.0895, 6.0769, 3.3294], [0.0, 4.7593, 1.8764], [-2.0711, 3.6369, 5.0962], [-2.1012, 6.0855, 8.494], [0.0, 4.8198, 6.9701], [-2.107, 3.6541, 10.3235], [-2.0996, 6.08, 13.6639], [0.0, 4.8573, 12.1598], [-4.2125, 7.3076, 0.0001], [-4.1742, 9.7451, 3.3365], [-2.1045, 8.5142, 1.8257], [-4.2362, 7.3419, 5.158], [-4.2245, 9.7519, 8.4969], [-2.1411, 8.5268, 6.9925], [-4.2191, 7.3097, 10.3245], [-4.2131, 9.7416, 13.6597], [-2.1065, 8.5217, 12.152], [4.2203, 0.0003, 0.011], [4.2453, 2.4577, 3.3347], [6.3269, 1.2182, 1.8321], [4.2474, -0.0166, 5.2222], [4.2104, 2.4406, 8.4999], [6.3268, 1.2363, 7.0041], [4.2164, 0.0039, 10.3226], [4.2133, 2.4357, 13.6631], [6.3269, 1.2203, 12.1568], [2.0967, 3.6399, 0.0387], [2.0895, 6.0768, 3.3294], [4.2253, 4.8863, 1.8358], [2.0711, 3.6369, 5.0962], [2.1012, 6.0855, 8.494], [4.2222, 4.8818, 6.9956], [2.1071, 3.6541, 10.3235], [2.0996, 6.08, 13.6639], [4.2159, 4.8731, 12.1577], [0.0, 7.292, 0.0261], [0.0, 9.7426, 3.3351], [2.1045, 8.5142, 1.8257], [0.0, 7.2995, 5.2026], [0.0, 9.7383, 8.4985], [2.1411, 8.5267, 6.9924], [0.0, 7.3024, 10.3199], [0.0, 9.7386, 13.6593], [2.1065, 8.5217, 12.152], [8.4334, 0.0003, 0.0109], [8.4084, 2.4577, 3.3347], [10.5466, 1.2488, 1.8478], [8.4064, -0.0166, 5.2222], [8.4433, 2.4406, 8.4999], [10.5684, 1.2201, 6.9785], [8.4374, 0.0039, 10.3226], [8.4404, 2.4357, 13.6631], [10.5476, 1.2245, 12.1563], [6.3268, 3.6616, 0.0003], [6.3268, 6.1555, 3.3472], [8.4284, 4.8863, 1.8358], [6.3269, 3.6762, 5.1571], [6.3268, 6.1165, 8.495], [8.4315, 4.8818, 6.9956], [6.3269, 3.6592, 10.3172], [6.3268, 6.0901, 13.6668], [8.4378, 4.8732, 12.1577], [4.2125, 7.3076, 0.0001], [4.1741, 9.7451, 3.3365], [6.3268, 8.5553, 1.8228], [4.2362, 7.3418, 5.158], [4.2246, 9.7519, 8.4969], [6.3269, 8.5763, 6.9744], [4.2191, 7.3097, 10.3246], [4.2131, 9.7416, 13.6597], [6.3269, 8.5285, 12.1561], [0.0, 2.3854, 0.8109], [2.256, 1.2081, 4.3861], [0.0, 2.3882, 5.9283], [2.1062, 1.2234, 9.5122], [0.0, 2.4376, 11.1371], [2.1184, 1.2103, 14.6777], [-2.1104, 6.083, 0.8109], [0.0, 4.9431, 4.3752], [-2.13, 6.0911, 5.9831], [0.0, 4.8637, 9.5024], [-2.1047, 6.0876, 11.1402], [0.0, 4.8542, 14.6932], [-4.1987, 9.7345, 0.8037], [-2.0913, 8.5123, 4.349], [-4.2155, 9.7491, 5.9907], [-2.1108, 8.5237, 9.5148], [-4.2152, 9.7453, 11.1389], [-2.0983, 8.5191, 14.6669], [4.2235, 2.443, 0.8141], [6.3269, 1.2234, 4.3559], [4.2411, 2.464, 5.9922], [6.3269, 1.2194, 9.5209], [4.219, 2.4401, 11.1416], [6.3268, 1.2206, 14.676], [2.1104, 6.083, 0.8109], [4.2209, 4.8928, 4.3519], [2.13, 6.0911, 5.9831], [4.2185, 4.8778, 9.5196], [2.1048, 6.0876, 11.1402], [4.2137, 4.8702, 14.6779], [0.0, 9.7407, 0.8134], [2.0913, 8.5123, 4.349], [0.0, 9.7324, 5.9888], [2.1109, 8.5237, 9.5148], [0.0, 9.742, 11.137], [2.0983, 8.5191, 14.6669], [8.4302, 2.443, 0.8141], [10.3977, 1.2082, 4.386], [8.4126, 2.464, 5.9922], [10.5475, 1.2234, 9.5122], [8.4347, 2.4401, 11.1416], [10.5353, 1.2103, 14.6777], [6.3268, 6.0996, 0.8211], [8.4328, 4.8928, 4.3518], [6.3269, 6.1158, 5.9713], [8.4352, 4.8778, 9.5196], [6.3269, 6.0916, 11.1456], [8.44, 4.8702, 14.6779], [4.1986, 9.7345, 0.8037], [6.3268, 8.6548, 4.3203], [4.2155, 9.7491, 5.9907], [6.3269, 8.5344, 9.5189], [4.2152, 9.7453, 11.1389], [6.3268, 8.5242, 14.676]]}}}, "along c": {"the hops in one period of r²SCAN's route, each in some orientation and sense": [2, 1, 1], "limiting hop": {"r²SCAN": 2, "PBEsol": 2, "RPBE": 2}, "migration barrier, eV": {"r²SCAN": 1.18, "PBEsol": 1.01, "RPBE": 1.03, "spread": "0.17 eV, or 16% of their mean size"}, "activation energy, with its formation, eV": {"r²SCAN": 3.16, "PBEsol": 3.1, "RPBE": 2.72, "spread": "0.44 eV, or 15% of their mean size"}, "r²SCAN migration volume": 5.0, "rates": {"r²SCAN unstable mode, i THz": 4.2, "r²SCAN Vineyard prefactor from form 1, in the fixed cell, THz": 20.0, "prefactor with thermal expansion, as used, THz": 110.0, "log10 of the passages over one such saddle each way, per second, over the number of defects in the lowest form": {"100 °C": {"r²SCAN": -1.9, "PBEsol": 0.4, "RPBE": 0.1, "spread": 2.3}, "300 °C": {"r²SCAN": 3.7, "PBEsol": 5.2, "RPBE": 5.0, "spread": 1.5}, "400 °C": {"r²SCAN": 5.2, "PBEsol": 6.5, "RPBE": 6.3, "spread": 1.3}}}, "log10 of the defect's own diffusion coefficient at 300 °C, in cm²/s": {"r²SCAN": -11.1, "PBEsol": -9.9, "RPBE": -9.7}, "limiting saddle, in r²SCAN": {"moving atoms": [{"element": "Al", "off the straight line": 0.0, "neighbours": {"Pd": "2 at 2.33", "Al": "4 at 3.23"}, "Bader charge": 1.73, "Bader volume": 11.0}], "structure": {"elements, in order": "Al80Pd54", "positions": [[0.0179, 0.0174, 0.0397], [1.055, 1.8275, 2.5812], [0.006, 0.0242, 5.1225], [-0.0026, 2.4367, 8.484], [2.1049, 1.2199, 7.0357], [-0.0001, -0.0003, 10.3245], [0.0041, 2.4329, 13.6133], [2.1115, 1.2161, 12.165], [-2.1502, 3.6766, -0.0417], [-2.0881, 6.0775, 3.3273], [-0.0121, 4.7901, 1.8476], [-2.067, 3.6285, 5.0709], [-2.1066, 6.083, 8.4922], [0.0005, 4.8568, 6.9798], [-2.1102, 3.6535, 10.3249], [-2.1118, 6.1031, 13.6552], [-0.0048, 4.8764, 12.1449], [-4.2249, 7.3146, -0.0052], [-4.2058, 9.8213, 3.3145], [-2.1299, 8.5337, 1.8349], [-4.2138, 7.3068, 5.1474], [-4.213, 9.7347, 8.504], [-2.1061, 8.508, 6.9937], [-4.2191, 7.3067, 10.3256], [-4.2185, 9.7544, 13.6691], [-2.1112, 8.5282, 12.1567], [4.1759, 0.0242, 0.0913], [4.1543, 2.3845, 3.3146], [6.3073, 1.2305, 1.8349], [4.2591, -0.0239, 5.2039], [4.2256, 2.4339, 8.504], [6.3414, 1.2225, 6.9937], [4.2192, -0.0007, 10.3241], [4.2059, 2.4289, 13.6691], [6.3214, 1.2171, 12.1568], [2.1029, 3.6287, 0.0394], [2.0978, 6.0728, 3.326], [4.2104, 4.8531, 1.8362], [2.0911, 3.6354, 5.1229], [2.1092, 6.0823, 8.4939], [4.2255, 4.8631, 6.9921], [2.1092, 3.6531, 10.3245], [2.0989, 6.091, 13.6568], [4.2129, 4.8677, 12.1551], [-0.0041, 7.3044, 0.0148], [0.0046, 9.7381, 3.333], [2.1127, 8.5211, 1.8275], [0.007, 7.2965, 5.1673], [0.0036, 9.7387, 8.4973], [2.1243, 8.5143, 6.9921], [0.0013, 7.3045, 10.3234], [-0.0062, 9.7444, 13.6639], [2.1068, 8.5245, 12.1556], [8.4348, 0.0042, 0.0148], [8.4552, 2.4223, 3.3273], [10.6084, 1.2684, 1.8478], [8.447, -0.0017, 5.1674], [8.4413, 2.4357, 8.4922], [10.5567, 1.2238, 6.9798], [8.4374, -0.0006, 10.3234], [8.4213, 2.4301, 13.6553], [10.5371, 1.2188, 12.145], [6.3155, 3.6544, -0.0051], [6.3232, 6.0901, 3.3347], [8.4312, 4.873, 1.8292], [6.3278, 3.6486, 5.1475], [6.3291, 6.0867, 8.4934], [8.4421, 4.8668, 6.985], [6.3253, 3.6534, 10.3256], [6.3115, 6.0969, 13.6569], [8.4323, 4.8724, 12.1517], [4.2099, 7.3102, 0.0064], [4.2254, 9.7581, 3.326], [6.3381, 8.5384, 1.8362], [4.2259, 7.301, 5.1558], [4.223, 9.7434, 8.4939], [6.3369, 8.5202, 6.9921], [4.218, 7.3056, 10.3245], [4.2104, 9.7481, 13.6568], [6.3267, 8.5289, 12.1551], [-0.0779, 2.4802, 0.6567], [2.1867, 1.1726, 4.5057], [-0.0002, 2.4352, 5.9779], [2.1107, 1.2166, 9.5276], [-0.0017, 2.4362, 11.1214], [2.1091, 1.2176, 14.6712], [-2.1188, 6.0948, 0.8107], [0.0144, 4.9127, 4.3602], [-2.1136, 6.0796, 5.9755], [-0.0016, 4.8708, 9.5056], [-2.1129, 6.0905, 11.1335], [-0.0085, 4.8974, 14.6556], [-4.2323, 9.6985, 0.802], [-2.0991, 8.5164, 4.3515], [-4.2094, 9.7137, 5.9933], [-2.1049, 8.5207, 9.5155], [-4.2162, 9.7404, 11.1433], [-2.1044, 8.5316, 14.6734], [4.2473, 2.4688, 0.8021], [6.3375, 1.2124, 4.3515], [4.2455, 2.4413, 5.9933], [6.331, 1.2154, 9.5155], [4.2191, 2.4339, 11.1434], [6.3219, 1.2094, 14.6735], [2.1035, 6.0843, 0.8077], [4.2173, 4.8638, 4.3545], [2.1253, 6.0847, 5.9818], [4.2185, 4.8705, 9.516], [2.1088, 6.0885, 11.133], [4.2069, 4.8829, 14.6672], [-0.006, 9.7443, 0.8141], [2.1163, 8.5189, 4.3467], [0.0187, 9.7299, 5.9815], [2.1103, 8.5224, 9.5127], [0.0006, 9.7405, 11.1381], [2.1029, 8.5268, 14.6755], [8.425, 2.4403, 0.8107], [10.5151, 1.1839, 4.3604], [8.4406, 2.4433, 5.9755], [10.5436, 1.2188, 9.5056], [8.4317, 2.4374, 11.1335], [10.5171, 1.2115, 14.6557], [6.3194, 6.0923, 0.8156], [8.4418, 4.8669, 4.3481], [6.3329, 6.0845, 5.9735], [8.4353, 4.8707, 9.5109], [6.3256, 6.0888, 11.1363], [8.417, 4.8812, 14.6675], [4.2185, 9.7475, 0.8078], [6.3323, 8.527, 4.3545], [4.2289, 9.7282, 5.9818], [6.3271, 8.5227, 9.516], [4.2174, 9.7407, 11.133], [6.3105, 8.5265, 14.6672]]}}}}, "for reference, copper's vacancy, calculated alike": {"migration barrier, eV": {"r²SCAN": 0.81, "PBEsol": 0.82, "RPBE": 0.69}, "activation energy, with its formation, eV": {"r²SCAN": 1.96, "PBEsol": 2.07, "RPBE": 1.68}}, "run_times": ["r²SCAN relaxation of the crystal, and its stresses in each functional, in our DFT code (5 atoms): 66 s on 16 vCPUs (AMD EPYC).", "r²SCAN relaxation in our DFT code (135 atoms): 10 s on one H200.", "r²SCAN single point, with a search for lower electronic states, in our DFT code (135 atoms): 18 s on one H200.", "PBEsol single point, with a search for lower electronic states, in our DFT code (135 atoms): 13 s on one H200.", "RPBE single point, with a search for lower electronic states, in our DFT code (135 atoms): 13 s on one H200.", "r²SCAN vibrations in our DFT code, 2 runs (135 atoms): 12 to 13 s each on one H200.", "search for forms and paths on a learned potential (134 atoms): 451 s on 16 vCPUs (AMD EPYC).", "r²SCAN single points on proposed structures in our DFT code, 2 runs (134 atoms): 167 to 417 s each on 16 vCPUs (AMD EPYC, Intel Xeon).", "r²SCAN relaxation in our DFT code, 2 runs (134 atoms): 85 to 285 s each on 16 vCPUs (AMD EPYC, Intel Xeon).", "r²SCAN climbing-image elastic band in our DFT code, 2 runs (134 atoms): 607 to 1,053 s each on 16 vCPUs (AMD EPYC, Intel Xeon).", "r²SCAN single point, with a search for lower electronic states, in our DFT code, 4 runs (134 atoms): 754 to 1,230 s each on 16 vCPUs (Intel Xeon).", "PBEsol single point, with a search for lower electronic states, in our DFT code, 4 runs (134 atoms): 124 to 825 s each on 16 vCPUs (AMD EPYC, Intel Xeon).", "RPBE single point, with a search for lower electronic states, in our DFT code, 4 runs (134 atoms): 327 to 1,554 s each on 16 vCPUs (Intel Xeon).", "r²SCAN vibrations, for some of the atoms, in our DFT code, 11 runs (134 atoms): 79 to 120 s each on one H100."]}